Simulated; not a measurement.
{"series": "Thermal ALD from Ti(N(CH3)2)4 and Al(N(CH3)2)3 and then H2", "what_changes": "the film or its face", "about": "These values are gathered from the members' own records, and the series may have further members that aren't given here. A pair of members is compared in the methods that have both. The methods disagree on it if two put it in opposite orders, each by more than any stated margin, and it's otherwise too close to tell if one is within that margin. Signs are counted likewise. A percentage is null where the mean size is within the margin. Agreement between methods doesn't show that they're right.", "quantities": [{"quantity": "the lowest temperature at which one dose of the precursor by itself leaves a C atom a nm² in broken ligands, in K", "methods_and_checks": ["Our own mean-field simulations of thermal ALD on one face of the film, every 25 °C from 50 to 650 °C, with rate constants from plane-wave DFT: rev-vdW-DF2's structures and vibrations, and each functional's single points. Doses are 10 Pa of the precursor for 2 s and 100 Pa of each co-reactant for 10 s. optB88-vdW is close kin to rev-vdW-DF2, and RPBE has no dispersion, which can give a molecule a false barrier to landing. The model has only the film's own surface and buries free carbon only where a quantity says so, so it can miss the decomposition that ends a real window. It assumes that by-products never return, so that an uphill cycle can run, that a dose of Si or B limits itself, and that just one layer of a compound film can react in a cycle, and mixes freely. It also assumes that H and a co-reactant's own species don't crowd the precursor's, though in DFT's layers they do. Many windows rest on that, so a note gives rev-vdW-DF2's value with shared crowding where it differs. Each cycle has its own list of steps, whose choice can change a carbon-bearing precursor's growth hundreds of times, and decide whether there is any. A full layer can jam, since a step's products need their whole size in it, which can give a false lack of growth. Growth can be very sensitive to those sizes: making one residue 7% smaller cut one cycle's a hundredfold, and giving fragments that differ only in H their own sizes, in place of one, moved some onsets by over 200 K, in several functionals alike. Growth counts as the film's where it's near its composition, the precursor doesn't go on depositing with its residues, and no one foreign solid stays favoured, with over one atom a nm² of its foreign elements on the face, through all the doses (in unlimited growth, the precursor's) of the last cycle, or of most of the last ones where they swing. One usually is after some dose, so a real film may be impure. Growth doesn't count as self-limited where a longer dose of the precursor, or of a co-reactant with Al or Zn, was found to raise the deposit steeply, to several layers. All four functionals put every checked deposition from a halide, a carbonyl or RuO4 too far uphill, by about half of its enthalpy's mean size, so a lack of growth, or etching, may be false even where they agree. This model missed our pass mark against published processes (70% of each outcome right, and temperatures within 50 K, better than guessing their median and 75% in order). So did an earlier version, whose cases guided its changes. It ran at its own doses, on flat faces, and is fitted to no case, but wasn't built blind to any. Growth counted, self-limited or not, at any temperature that the paper tried, unless one foreign solid stayed favoured. The figures are rev-vdW-DF2's. Its new cases are too few for a pass. Of 6 processes that grew the metal, it grew it in 3, but all of those are just old cases with one more dose. In 6 that grew an oxide or a nitride, it grew no metal, but nothing else either. For 7 precursors, its temperatures of decomposition were a mean 219 K from the published ones (42% of the absolute temperature; +162 K with its sign), or 120 K (23%; +40 K) if their carbon can become graphite, against 85 K for guessing their median. Many of the published ones are only upper bounds, and one is disputed. On the old cases, which are no test of the changes, it grew the metal in 19 of the 24 that did (RPBE in 4, and rev-vdW-DF2 in 2 if every adsorbate crowds every other), and wrongly in 3 of the 11 that didn't. It was off by 78 K (16%; +58 K) in 18 lowest reported temperatures of growth, against 47 K for guessing, and by 267 K (50%; +255 K) in 8 of decomposition, or 126 K (24%; +37 K) with graphite, against 86 K. Temperatures outside 50 to 650 °C count as those ends, and without graphite 9 of the 15 precursors didn't decompose below 650 °C. Most of the processes that grew the metal burn the ligands of Ru, Rh or Ir, and none confirms the model's growth from a chloride, or of a silicide or an aluminide. The model also missed our pass mark on published processes for Co, Cu, Ni, Pt, W and four nitrides, with no silicide or aluminide among them. They were listed beforehand, but the model was then changed after runs on closely related cycles, and a few weren't calculated. In rev-vdW-DF2 it grew the metal in 13 of 15 that did (7 if every adsorbate crowds every other, and 4 in RPBE), though two of those were only a Cu precursor's own decomposition. The count stayed at 13 until more of nitrogen's steps were added, which made it 14, but that came after these results had been seen, so the gain is no test. It grew the metal in just 2 of 12 more that had been set aside as poorer tests. It grew a conducting nitride in 2 of 10 that did, and only from 450 °C. Of 28 that gave an oxide, another nitride or nothing, it wrongly grew the conductor in 11 (4 with that crowding), and nothing in 14. With O₂ or O₃ as the only co-reactant, all 12 processes of Co, Cu, Ni and W really gave oxides, but it gave the metal in 7. It was off by a mean 122 K (23% of the absolute temperature; +89 K with its sign) in 11 lowest reported temperatures of growth, most of all on the nitrides, against 79 K for guessing their median. In 11 temperatures of decomposition, many only bounds and none on Cu or Ni, it was off by 264 K (51%; +264 K), or 135 K (26%; +84 K) with graphite, against 66 K. Those figures count as 650 °C the 2 that didn't grow below that, and the 7 that didn't decompose (1 with graphite)."], "members": [{"member": "Al₃Ti(110)", "note": "None up to 923 K in RPBE. The precursor's carbon has no sink in the model's main runs, so any that stays shuts the face, and limits the growth by assumption. A lack of deposition by the precursor alone, or a window's upper end, is therefore no sign that it's stable. In the other limit, if its carbon can also become graphite with no barrier, which may be too easy, the precursor alone first goes on depositing at 625 °C in rev-vdW-DF2. Only bare C atoms and chains become graphite, so any other fragments can jam the face, and delay that by over 100 K. Near or below the simulated amounts of C* and N*, DFT's layers rebuild the face or react, so their saturation is unsure, and a real face may go on reacting.", "rev-vdW-DF2": 373.0, "r²SCAN+rVV10": 398.0, "optB88-vdW": 373.0}, {"member": "γ-TiAl(110)", "note": "None up to 923 K in RPBE. The precursor's carbon has no sink in the model's main runs, so any that stays shuts the face, and limits the growth by assumption. A lack of deposition by the precursor alone, or a window's upper end, is therefore no sign that it's stable. In the other limit, if its carbon can also become graphite with no barrier, which may be too easy, the precursor alone still stops up to 650 °C in rev-vdW-DF2. Other residues, or fragments that don't reach bare C, can still shut the face, so that is no sign of stability either. Near or below the simulated amounts of C* and N*, DFT's layers rebuild the face or react, so their saturation is unsure, and a real face may go on reacting.", "rev-vdW-DF2": 373.0, "r²SCAN+rVV10": 398.0, "optB88-vdW": 373.0}], "agreement": {"margin": 25.0, "all methods": {"on_each_member's_sign": {"agree": 2, "disagree": 0}, "on_each_pair's_order": {"agree": 0, "disagree": 0, "too_close_to_tell": 1}}, "r²SCAN+rVV10 against rev-vdW-DF2": {"on_each_member's_sign": {"agree": 2, "disagree": 0}, "on_each_pair's_order": {"agree": 0, "disagree": 0, "too_close_to_tell": 1}, "mean_difference": 25.0, "mean_absolute_difference_as_percent_of_the_mean_size": 6.7, "mean_absolute_difference_in_changes_between_members_as_percent_of_their_mean_size": null}, "optB88-vdW against rev-vdW-DF2": {"on_each_member's_sign": {"agree": 2, "disagree": 0}, "on_each_pair's_order": {"agree": 0, "disagree": 0, "too_close_to_tell": 1}, "mean_difference": 0.0, "mean_absolute_difference_as_percent_of_the_mean_size": 0.0, "mean_absolute_difference_in_changes_between_members_as_percent_of_their_mean_size": null}}}, {"quantity": "the width of the film's window of self-limited growth up to 400 °C, in K (25 for each temperature in it)", "methods_and_checks": ["Our own mean-field simulations of thermal ALD on one face of the film, every 25 °C from 50 to 650 °C, with rate constants from plane-wave DFT: rev-vdW-DF2's structures and vibrations, and each functional's single points. Doses are 10 Pa of the precursor for 2 s and 100 Pa of each co-reactant for 10 s. optB88-vdW is close kin to rev-vdW-DF2, and RPBE has no dispersion, which can give a molecule a false barrier to landing. The model has only the film's own surface and buries free carbon only where a quantity says so, so it can miss the decomposition that ends a real window. It assumes that by-products never return, so that an uphill cycle can run, that a dose of Si or B limits itself, and that just one layer of a compound film can react in a cycle, and mixes freely. It also assumes that H and a co-reactant's own species don't crowd the precursor's, though in DFT's layers they do. Many windows rest on that, so a note gives rev-vdW-DF2's value with shared crowding where it differs. Each cycle has its own list of steps, whose choice can change a carbon-bearing precursor's growth hundreds of times, and decide whether there is any. A full layer can jam, since a step's products need their whole size in it, which can give a false lack of growth. Growth can be very sensitive to those sizes: making one residue 7% smaller cut one cycle's a hundredfold, and giving fragments that differ only in H their own sizes, in place of one, moved some onsets by over 200 K, in several functionals alike. Growth counts as the film's where it's near its composition, the precursor doesn't go on depositing with its residues, and no one foreign solid stays favoured, with over one atom a nm² of its foreign elements on the face, through all the doses (in unlimited growth, the precursor's) of the last cycle, or of most of the last ones where they swing. One usually is after some dose, so a real film may be impure. Growth doesn't count as self-limited where a longer dose of the precursor, or of a co-reactant with Al or Zn, was found to raise the deposit steeply, to several layers. All four functionals put every checked deposition from a halide, a carbonyl or RuO4 too far uphill, by about half of its enthalpy's mean size, so a lack of growth, or etching, may be false even where they agree. This model missed our pass mark against published processes (70% of each outcome right, and temperatures within 50 K, better than guessing their median and 75% in order). So did an earlier version, whose cases guided its changes. It ran at its own doses, on flat faces, and is fitted to no case, but wasn't built blind to any. Growth counted, self-limited or not, at any temperature that the paper tried, unless one foreign solid stayed favoured. The figures are rev-vdW-DF2's. Its new cases are too few for a pass. Of 6 processes that grew the metal, it grew it in 3, but all of those are just old cases with one more dose. In 6 that grew an oxide or a nitride, it grew no metal, but nothing else either. For 7 precursors, its temperatures of decomposition were a mean 219 K from the published ones (42% of the absolute temperature; +162 K with its sign), or 120 K (23%; +40 K) if their carbon can become graphite, against 85 K for guessing their median. Many of the published ones are only upper bounds, and one is disputed. On the old cases, which are no test of the changes, it grew the metal in 19 of the 24 that did (RPBE in 4, and rev-vdW-DF2 in 2 if every adsorbate crowds every other), and wrongly in 3 of the 11 that didn't. It was off by 78 K (16%; +58 K) in 18 lowest reported temperatures of growth, against 47 K for guessing, and by 267 K (50%; +255 K) in 8 of decomposition, or 126 K (24%; +37 K) with graphite, against 86 K. Temperatures outside 50 to 650 °C count as those ends, and without graphite 9 of the 15 precursors didn't decompose below 650 °C. Most of the processes that grew the metal burn the ligands of Ru, Rh or Ir, and none confirms the model's growth from a chloride, or of a silicide or an aluminide. The model also missed our pass mark on published processes for Co, Cu, Ni, Pt, W and four nitrides, with no silicide or aluminide among them. They were listed beforehand, but the model was then changed after runs on closely related cycles, and a few weren't calculated. In rev-vdW-DF2 it grew the metal in 13 of 15 that did (7 if every adsorbate crowds every other, and 4 in RPBE), though two of those were only a Cu precursor's own decomposition. The count stayed at 13 until more of nitrogen's steps were added, which made it 14, but that came after these results had been seen, so the gain is no test. It grew the metal in just 2 of 12 more that had been set aside as poorer tests. It grew a conducting nitride in 2 of 10 that did, and only from 450 °C. Of 28 that gave an oxide, another nitride or nothing, it wrongly grew the conductor in 11 (4 with that crowding), and nothing in 14. With O₂ or O₃ as the only co-reactant, all 12 processes of Co, Cu, Ni and W really gave oxides, but it gave the metal in 7. It was off by a mean 122 K (23% of the absolute temperature; +89 K with its sign) in 11 lowest reported temperatures of growth, most of all on the nitrides, against 79 K for guessing their median. In 11 temperatures of decomposition, many only bounds and none on Cu or Ni, it was off by 264 K (51%; +264 K), or 135 K (26%; +84 K) with graphite, against 66 K. Those figures count as 650 °C the 2 that didn't grow below that, and the 7 that didn't decompose (1 with graphite)."], "members": [{"member": "Al₃Ti(110)", "note": "The precursor's carbon has no sink in the model's main runs, so any that stays shuts the face, and limits the growth by assumption. A lack of deposition by the precursor alone, or a window's upper end, is therefore no sign that it's stable. In the other limit, if its carbon can also become graphite with no barrier, which may be too easy, the precursor alone first goes on depositing at 625 °C in rev-vdW-DF2. Only bare C atoms and chains become graphite, so any other fragments can jam the face, and delay that by over 100 K. Near or below the simulated amounts of C* and N*, DFT's layers rebuild the face or react, so their saturation is unsure, and a real face may go on reacting.", "rev-vdW-DF2": 0.0, "r²SCAN+rVV10": 0.0, "optB88-vdW": 0.0, "RPBE": 0.0}, {"member": "γ-TiAl(110)", "note": "The precursor's carbon has no sink in the model's main runs, so any that stays shuts the face, and limits the growth by assumption. A lack of deposition by the precursor alone, or a window's upper end, is therefore no sign that it's stable. In the other limit, if its carbon can also become graphite with no barrier, which may be too easy, the precursor alone still stops up to 650 °C in rev-vdW-DF2. Other residues, or fragments that don't reach bare C, can still shut the face, so that is no sign of stability either. Near or below the simulated amounts of C* and N*, DFT's layers rebuild the face or react, so their saturation is unsure, and a real face may go on reacting.", "rev-vdW-DF2": 0.0, "r²SCAN+rVV10": 0.0, "optB88-vdW": 0.0, "RPBE": 0.0}], "agreement": {"margin": 25.0, "all methods but RPBE": {"on_each_member's_sign": {"agree": 0, "disagree": 0, "too_close_to_tell": 2}, "on_each_pair's_order": {"agree": 0, "disagree": 0, "too_close_to_tell": 1}}, "all methods": {"on_each_member's_sign": {"agree": 0, "disagree": 0, "too_close_to_tell": 2}, "on_each_pair's_order": {"agree": 0, "disagree": 0, "too_close_to_tell": 1}}, "r²SCAN+rVV10 against rev-vdW-DF2": {"on_each_member's_sign": {"agree": 0, "disagree": 0, "too_close_to_tell": 2}, "on_each_pair's_order": {"agree": 0, "disagree": 0, "too_close_to_tell": 1}, "mean_difference": 0.0, "mean_absolute_difference_as_percent_of_the_mean_size": null, "mean_absolute_difference_in_changes_between_members_as_percent_of_their_mean_size": null}, "optB88-vdW against rev-vdW-DF2": {"on_each_member's_sign": {"agree": 0, "disagree": 0, "too_close_to_tell": 2}, "on_each_pair's_order": {"agree": 0, "disagree": 0, "too_close_to_tell": 1}, "mean_difference": 0.0, "mean_absolute_difference_as_percent_of_the_mean_size": null, "mean_absolute_difference_in_changes_between_members_as_percent_of_their_mean_size": null}, "RPBE against rev-vdW-DF2": {"on_each_member's_sign": {"agree": 0, "disagree": 0, "too_close_to_tell": 2}, "on_each_pair's_order": {"agree": 0, "disagree": 0, "too_close_to_tell": 1}, "mean_difference": 0.0, "mean_absolute_difference_as_percent_of_the_mean_size": null, "mean_absolute_difference_in_changes_between_members_as_percent_of_their_mean_size": null}}}]}